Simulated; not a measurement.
{"material": "amorphous Ge₉Ga₈S₄₆.₅Te₃₆.₅", "family": "chalcogenide glasses", "design": {"Ge": 9, "As": 0, "Sb": 0, "Si": 0, "Ga": 8, "chalcogens": {"S": 56, "Te": 44}}, "nominal_atomic_percent": {"Ge": 9, "Ga": 8, "S": 46.48, "Te": 36.52}, "method": "One small cell of this glass, which a learned potential quenched from the melt. r²SCAN-D3 in the DFT code relaxed the atoms without spin, in a cell whose volume the potential had set, and HSE06 was run on the result. A gap lies between a cell's highest filled and lowest empty levels at Γ. The gap without tail states leaves about four orbitals per hundred atoms out of each band. The formation energy is from the elements' crystals, with no correction. The quench is many orders of magnitude faster than any real melt's, and the glass has no hydrogen or pores, so a deposited film may be denser or lighter. This composition may crystallise or unmix when it is really melted. In tests r²SCAN-D3 lowered the potential's resting cells by 20 to 75 meV/atom, so the potential's structures are approximate.", "check_against_measurements": "None of these values has been checked against measurements.", "atoms_in_the_cell": {"Ga": 6, "Ge": 7, "S": 37, "Te": 29}, "shows_crystalline_order": false, "formation_energy_ev_per_atom": -0.131, "r2scan_gap_ev": 0.422, "r2scan_gap_without_tail_states_ev": 1.056, "hse06_gap_ev": 0.652, "hse06_gap_without_tail_states_ev": 1.417, "relaxation": {"converged": true, "steps": 30, "energy_change_ev": -3.606, "largest_force_left_ev_per_angstrom": 0.065}, "structure_from_the_learned_potential": {"cubic_cell_side_angstrom": 13.322, "positions_angstrom": {"Ga": [[5.72, 10.091, 6.446], [8.309, 9.684, 3.613], [4.962, 0.025, 5.481], [5.319, 3.224, 9.972], [2.941, 11.965, 11.333], [4.938, 9.231, 10.581]], "Ge": [[5.81, 9.703, 0.816], [3.768, 1.598, 12.578], [3.976, 10.779, 3.593], [12.409, 10.408, 6.869], [0.821, 11.109, 9.207], [5.941, 3.199, 7.031], [3.742, 4.429, 12.836]], "S": [[6.609, 11.746, 0.311], [11.756, 11.59, 5.12], [5.106, 5.128, 11.234], [7.917, 5.919, 0.562], [11.322, 8.463, 6.566], [7.866, 12.32, 8.48], [2.835, 13.089, 13.302], [6.817, 8.498, 2.368], [1.848, 13.009, 9.605], [0.369, 9.905, 1.751], [2.756, 6.12, 0.569], [5.309, 1.223, 11.043], [9.009, 11.746, 2.969], [1.311, 10.204, 7.198], [10.604, 1.098, 7.028], [6.49, 1.749, 5.473], [2.218, 3.077, 11.869], [3.979, 3.116, 8.092], [2.861, 0.88, 5.076], [0.853, 9.572, 3.641], [11.94, 11.27, 8.904], [4.213, 9.115, 5.046], [4.972, 11.429, 10.624], [10.191, 8.306, 3.43], [12.432, 12.458, 12.595], [7.344, 3.247, 8.781], [3.687, 10.005, 1.486], [7.906, 9.815, 5.866], [5.016, 12.031, 7.295], [11.011, 8.297, 11.459], [5.891, 8.292, 12.414], [11.475, 0.967, 12.564], [6.018, 8.64, 8.469], [4.675, 2.894, 0.849], [12.504, 2.596, 3.444], [5.653, 12.208, 3.614], [11.043, 1.208, 3.168]], "Te": [[9.091, 2.264, 2.158], [12.163, 7.251, 8.507], [12.815, 6.709, 1.117], [8.983, 11.436, 0.592], [3.984, 6.279, 2.674], [9.582, 12.308, 6.393], [0.602, 2.658, 1.433], [8.594, 6.548, 6.502], [8.724, 4.514, 12.284], [1.161, 9.85, 11.577], [9.237, 4.841, 3.109], [9.05, 11.861, 10.421], [8.411, 5.882, 9.767], [9.915, 4.228, 5.783], [2.698, 7.96, 10.184], [2.773, 4.262, 4.133], [12.079, 4.269, 0.054], [8.945, 8.629, 10.456], [13.038, 0.961, 6.756], [0.523, 2.988, 8.483], [1.828, 12.152, 4.271], [1.165, 6.322, 7.271], [12.609, 12.104, 1.682], [4.539, 6.747, 7.894], [10.497, 1.227, 10.364], [0.43, 5.643, 4.699], [10.397, 8.092, 1.03], [11.456, 3.884, 9.504], [6.047, 5.55, 5.668]]}}, "structure_relaxed_by_dft": {"cubic_cell_side_angstrom": 13.322, "positions_angstrom": {"Ga": [[5.574, 10.158, 6.45], [8.444, 9.696, 3.689], [5.0, 0.035, 5.23], [5.159, 3.165, 9.748], [3.086, 11.896, 11.316], [4.897, 8.936, 10.623]], "Ge": [[6.011, 9.47, 0.684], [3.826, 1.493, 12.546], [4.232, 10.673, 3.376], [12.691, 10.399, 6.842], [0.884, 11.186, 9.238], [5.952, 3.128, 6.882], [3.691, 4.338, 12.781]], "S": [[6.831, 11.506, 0.238], [12.072, 11.812, 5.235], [4.816, 5.053, 11.009], [7.478, 5.465, 0.968], [11.655, 8.495, 6.313], [7.686, 12.369, 8.558], [3.198, 12.899, 0.036], [7.089, 8.445, 2.337], [1.819, 13.074, 9.798], [12.976, 10.457, 1.614], [2.885, 6.088, 0.588], [5.185, 1.193, 10.845], [9.304, 11.682, 2.946], [1.549, 10.211, 7.323], [10.494, 1.022, 7.349], [6.405, 1.853, 5.178], [2.125, 2.901, 12.007], [3.925, 3.205, 7.774], [2.925, 0.797, 4.549], [0.851, 9.549, 2.912], [12.016, 11.177, 8.812], [4.322, 9.062, 4.908], [5.016, 11.127, 10.567], [10.253, 8.238, 3.463], [12.44, 12.827, 12.805], [7.208, 3.154, 8.671], [3.895, 9.74, 1.352], [7.865, 9.8, 5.92], [4.908, 12.163, 7.128], [11.153, 8.936, 11.912], [6.144, 8.015, 12.328], [11.035, 0.966, 12.671], [5.812, 8.58, 8.333], [4.746, 2.855, 0.77], [12.302, 3.136, 3.444], [5.822, 12.158, 3.45], [10.899, 1.649, 3.537]], "Te": [[8.875, 2.317, 2.361], [11.889, 7.185, 8.343], [12.813, 6.879, 1.012], [9.156, 11.117, 0.633], [4.074, 6.116, 2.68], [9.141, 12.007, 6.671], [0.396, 2.923, 1.439], [8.718, 6.399, 6.908], [7.852, 3.955, 12.599], [1.272, 9.818, 11.459], [8.718, 4.831, 3.391], [9.042, 12.234, 10.568], [9.44, 5.554, 11.101], [10.032, 4.219, 6.012], [2.628, 7.59, 10.618], [2.533, 4.594, 4.301], [12.134, 4.483, 13.106], [9.105, 9.355, 10.908], [12.676, 0.629, 6.36], [0.394, 3.154, 8.1], [1.973, 11.967, 3.996], [0.954, 5.863, 7.422], [13.262, 12.901, 1.804], [4.59, 6.54, 7.809], [10.881, 1.199, 9.988], [0.391, 6.338, 4.748], [10.181, 7.963, 1.051], [11.208, 4.087, 9.232], [6.245, 5.643, 5.71]]}}, "run_times": ["a learned potential's quench at 0.5 K/ps in LAMMPS, 4 melts to a run, 4 runs (400 atoms): 4,258 to 5,428 s each on 4 vCPUs (AMD EPYC, Intel Xeon).", "a learned potential's quench of 6 small cells in LAMMPS (79 atoms): 326 s on 4 vCPUs (AMD EPYC).", "r²SCAN-D3 relaxation, 6 runs (79 to 83 atoms): 118 to 317 s each on 16 vCPUs (AMD EPYC, Intel Xeon).", "r²SCAN-D3 single point, 6 runs (79 to 83 atoms): 8 to 37 s each on 16 vCPUs (AMD EPYC, Intel Xeon).", "HSE06 single point, 6 runs (79 to 83 atoms): 19 to 37 s each on 16 vCPUs (AMD EPYC, Intel Xeon)."]}